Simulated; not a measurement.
{"material": "P4₂/nmc HfO₂(001) on P-42₁m BaTe₃(001)", "family": "junctions of semiconductors and insulators", "design": {"substrate": "BaTe3", "film": "HfO2 P4_2/nmc", "fit": 1}, "method": "One abrupt interface between two stoichiometric slabs in vacuum, at 0 K, with the film strained to the substrate. Indices are on the axes of each space group's standard setting. Each crystal was relaxed beforehand in r²SCAN+rVV10 in VASP. The learned potential PET-MAD ranked its faces and endings, and with D3 chose the arrangement, and but for magnetic metals and some other magnets set the film's thinning and inner displacements and each slab's far face, which DFT holds as they are. r²SCAN+rVV10 in our DFT code (PAW, 480 eV, dipole correction) relaxed up to 6 Å on each side of the interface, and the same atoms of each slab alone, for up to three pairs of endings. The values are those of the pair with the highest work of separation less the cost of its two cuts, which is the potential's less what the bare slabs gain in DFT. Band edges are those of the unstrained bulk crystals in HSE06, plus any spin–orbit shift from r²SCAN in VASP, lined up by the atoms' potentials in each slab's middle, and followed to the interface along any field there.", "check_against_measurements": {"summary": "The valence offsets were compared with published measurements on 103 pairs, whatever face was measured, and the conduction offsets on 40, many of them derived from measured gaps. They were 0.91 and 0.93 eV off (root mean square). Half of the valence offsets were within 0.38 eV, but 19 missed by over 1 eV, and the worst by 3.9 eV. Sorted afterwards, those with a face that is said to be made neutral by a partly filled plane, or with a warning of a field, did no better than predicting no change, and those with a gap of over 6 eV were about 1.2 eV off. The work and the dipole are unchecked. About a fifth of the library was added after this comparison: most of its magnets, ordered alloys and semimetals, every crystal of over 24 atoms, and those with Pr, Nd or a noble gas.", "properties": {"valence offset": {"bar": "missed, with a mean error in a change of 0.92 eV, against a bar of 0.35 and 1.76 for predicting no change", "least_change_taken_as_resolved": "0.95 eV"}, "conduction offset": {"bar": "missed, with a mean error in a change of 0.70 eV, against a bar of 0.35 and 1.42 for predicting no change", "least_change_taken_as_resolved": "0.95 eV"}}}, "warnings": ["Nothing tests how far the two crystals would react in time, or whether this interface could be grown. Other faces, endings or oxygen contents can give very different values."], "caution": "Some of these results are doubtful; see the notes after them.", "substrate": {"formula": "BaTe3", "space_group": "P-42_1m", "lattice_lengths_A": [7.971, 7.971, 4.426], "face": "(001)", "cells_in_the_ending": 1, "outer_planes_before_relaxing": "Te₂, Te at 1.7 Å, Ba₂ at 2.2 Å, Te at 2.7 Å (the cut goes through a plane of Te₄, and leaves it partly filled, with Te₂)", "on_the_relaxed_bare_face": "each element's outermost atom lies at a depth of 0.0 Å for Te and 2.0 Å for Ba", "hse06_gap_eV": 1.38, "r2scan_rvv10_gap_without_spin_orbit_coupling_eV": 1.07, "spin_orbit_coupling_included": true, "bare_ionisation_energy_eV": 6.11, "bare_electron_affinity_eV": 4.73}, "film": {"formula": "HfO2", "space_group": "P4_2/nmc", "lattice_lengths_A": [3.564, 3.564, 5.152], "face": "(001)", "cells_in_the_ending": 1, "outer_planes_before_relaxing": "O, Hf at 1.0 Å, O at 2.1 Å, O at 2.6 Å", "on_the_relaxed_bare_face": "each element's outermost atom lies at a depth of 0.0 Å for O and 0.9 Å for Hf", "note": "The lattice lengths are the unstrained crystal's, and the bare levels the strained film's.", "hse06_gap_eV": 6.3, "r2scan_rvv10_gap_without_spin_orbit_coupling_eV": 5.16, "spin_orbit_coupling_included": true, "bare_ionisation_energy_eV": 9.07, "bare_electron_affinity_eV": 2.77}, "fit": "5 cells of HfO₂(001) on 1 of BaTe₃(001), with [2-10] along [100], in 63.5 Å² and 145 atoms; the film is strained by +0.0% and +0.0% in the plane and +0.2% along its normal", "values": {"valence_offset_eV": -2.34, "conduction_offset_eV": 2.59, "work_of_separation_J_per_m2": 0.41, "shortest_distance_across_A": 2.65, "interface_dipole_eV": 0.62, "alignment": "straddling (type I), with the lower conduction edge in BaTe₃ and the higher valence edge in BaTe₃"}, "standard_errors": {}, "definitions": {"valence_offset_eV": "The film's valence edge less the substrate's.", "conduction_offset_eV": "The film's conduction edge less the substrate's.", "work_of_separation_J_per_m2": "The energy to part the interface into two relaxed slabs, with the film still strained.", "shortest_distance_across_A": "The shortest distance between an atom of the substrate and one of the film.", "interface_dipole_eV": "How far joining raises the film's levels against the substrate's, from where a common vacuum level puts them."}, "search": ["the learned potential PET-MAD, with D3's dispersion, relaxed 32 placings, and has a work of separation of 0.44 J/m² for this one", "BaTe₃ ends, before relaxing and in one cell of its face, in Te₂, Te at 1.7 Å, Ba₂ at 2.2 Å, Te at 2.7 Å (the cut goes through a plane of Te₄, and leaves it partly filled, with Te₂)", "HfO₂ ends, before relaxing and in one cell of its face, in O, Hf at 1.0 Å, O at 2.1 Å, O at 2.6 Å"], "other_endings": [], "bonding": "shortest distance across 2.65 Å (O–Te, the film's atom first); contacts within 1.17 times their covalent radii and 0.7 Å of both atoms' shortest: Hf–Te 3.1 per nm² at 2.98–3.00 Å", "structure": {"cell_A": [[7.971, 0.0, 0.0], [0.0, 7.971, 0.0], [0.0, 0.0, 56.0]], "symbols": "Te Te Te Ba Ba Te Te Te Te Te Te Ba Ba Te Te Te Te Te Te Ba Ba Te Te Te Te Te Te Ba Ba Te Te Te Te Te Te Ba Ba Te Te Te O Hf O O Hf O O Hf O O Hf O O Hf O O Hf O O Hf O O Hf O O Hf O O Hf O O Hf O O Hf O O Hf O O Hf O O Hf O O Hf O O Hf O O Hf O O Hf O O Hf O O Hf O O Hf O O Hf O O Hf O O Hf O O Hf O O Hf O O Hf O O Hf O O Hf O O Hf O O Hf O O Hf O O Hf O O Hf O", "substrate_atoms": 40, "positions_from_the_learned_potential_A": [[1.58, 5.58, 7.39], [6.37, 2.4, 7.39], [7.96, 3.99, 9.04], [7.97, 0.02, 9.47], [3.98, 4.0, 9.48], [3.99, 0.01, 10.25], [2.31, 1.67, 11.74], [5.65, 6.31, 11.74], [1.64, 5.63, 11.78], [6.32, 2.35, 11.78], [0.0, 3.99, 13.4], [0.0, 0.0, 13.94], [3.99, 3.99, 13.94], [3.99, 0.0, 14.48], [2.38, 1.6, 16.14], [5.59, 6.37, 16.14], [1.6, 5.59, 16.17], [6.37, 2.38, 16.17], [0.0, 3.99, 17.83], [0.0, 0.0, 18.37], [3.99, 3.99, 18.37], [3.99, 0.0, 18.91], [2.38, 1.6, 20.57], [5.59, 6.37, 20.57], [1.6, 5.59, 20.6], [6.37, 2.38, 20.6], [0.0, 3.99, 22.26], [0.0, 0.0, 22.79], [3.99, 3.99, 22.79], [3.99, 0.0, 23.33], [2.33, 1.64, 24.93], [5.65, 6.3, 24.91], [1.64, 5.66, 25.05], [6.3, 2.32, 25.03], [7.95, 3.98, 26.54], [7.92, 0.05, 27.32], [3.94, 4.0, 27.24], [4.07, 7.89, 27.6], [2.42, 1.51, 29.19], [5.7, 6.27, 29.21], [5.63, 7.2, 48.61], [6.43, 0.82, 47.67], [0.05, 0.02, 46.74], [5.63, 7.19, 46.0], [7.22, 6.39, 45.03], [0.06, 0.0, 44.03], [5.65, 7.17, 43.43], [6.44, 0.8, 42.42], [0.06, 0.0, 41.38], [5.64, 7.18, 40.88], [7.24, 6.38, 39.84], [0.06, 0.0, 38.8], [5.64, 7.18, 38.3], [6.44, 0.8, 37.26], [0.08, 0.05, 36.23], [5.67, 7.22, 35.64], [7.24, 6.37, 34.66], [0.11, 7.96, 33.65], [5.69, 7.13, 32.94], [6.48, 0.77, 32.03], [0.05, 0.0, 30.99], [7.22, 2.41, 48.61], [0.05, 4.01, 47.67], [1.65, 3.21, 46.74], [7.23, 2.41, 46.0], [0.84, 1.61, 45.03], [1.66, 3.19, 44.03], [7.24, 2.39, 43.43], [0.06, 3.99, 42.42], [1.66, 3.19, 41.38], [7.24, 2.4, 40.88], [0.86, 1.6, 39.84], [1.66, 3.19, 38.8], [7.24, 2.39, 38.3], [0.06, 3.99, 37.26], [1.67, 3.22, 36.24], [7.25, 2.44, 35.66], [0.85, 1.61, 34.66], [1.69, 3.19, 33.69], [7.3, 2.34, 33.0], [0.1, 3.98, 32.13], [1.66, 3.26, 31.1], [2.44, 0.82, 48.61], [3.24, 2.41, 47.67], [4.84, 1.62, 46.74], [2.44, 0.82, 46.0], [4.03, 0.01, 45.03], [4.85, 1.6, 44.03], [2.46, 0.8, 43.43], [3.25, 2.39, 42.42], [4.84, 1.6, 41.38], [2.45, 0.8, 40.88], [4.05, 0.0, 39.84], [4.84, 1.6, 38.8], [2.45, 0.8, 38.3], [3.25, 2.39, 37.26], [4.86, 1.64, 36.23], [2.48, 0.83, 35.64], [4.05, 7.97, 34.65], [4.87, 1.57, 33.65], [2.51, 0.79, 32.94], [3.33, 2.35, 31.97], [5.02, 1.68, 31.05], [4.04, 4.01, 48.61], [4.83, 5.6, 47.67], [6.43, 4.8, 46.74], [4.04, 4.01, 46.0], [5.62, 3.2, 45.03], [6.44, 4.79, 44.03], [4.05, 3.99, 43.43], [4.84, 5.58, 42.42], [6.44, 4.79, 41.38], [4.05, 3.99, 40.88], [5.64, 3.19, 39.84], [6.44, 4.79, 38.8], [4.05, 3.99, 38.3], [4.84, 5.58, 37.26], [6.46, 4.84, 36.25], [4.07, 4.02, 35.63], [5.63, 3.17, 34.65], [6.53, 4.73, 33.7], [4.12, 3.95, 32.89], [4.78, 5.62, 31.98], [6.51, 4.71, 31.12], [0.85, 5.6, 48.61], [1.64, 7.19, 47.67], [3.24, 6.4, 46.74], [0.85, 5.6, 46.0], [2.44, 4.79, 45.03], [3.25, 6.38, 44.03], [0.86, 5.58, 43.43], [1.66, 7.18, 42.42], [3.25, 6.38, 41.38], [0.86, 5.58, 40.88], [2.45, 4.79, 39.84], [3.25, 6.38, 38.8], [0.86, 5.58, 38.3], [1.66, 7.18, 37.26], [3.27, 6.42, 36.23], [0.89, 5.62, 35.67], [2.45, 4.8, 34.66], [3.36, 6.33, 33.66], [0.91, 5.61, 33.01], [1.61, 7.22, 32.01], [3.09, 6.28, 31.08]], "relaxed_positions_A": [[1.58, 5.58, 7.39], [6.37, 2.4, 7.39], [7.96, 3.99, 9.04], [7.97, 0.02, 9.47], [3.98, 4.0, 9.48], [3.99, 0.01, 10.25], [2.31, 1.67, 11.74], [5.65, 6.31, 11.74], [1.64, 5.63, 11.78], [6.32, 2.35, 11.78], [0.0, 3.99, 13.4], [0.0, 0.0, 13.94], [3.99, 3.99, 13.94], [3.99, 0.0, 14.48], [2.38, 1.6, 16.14], [5.59, 6.37, 16.14], [1.6, 5.59, 16.17], [6.37, 2.38, 16.17], [0.0, 3.99, 17.83], [0.0, 0.0, 18.37], [3.99, 3.99, 18.37], [3.99, 0.0, 18.91], [2.38, 1.6, 20.57], [5.59, 6.37, 20.57], [1.6, 5.59, 20.6], [6.37, 2.38, 20.6], [0.0, 3.99, 22.26], [0.0, 0.0, 22.79], [3.99, 3.99, 22.79], [3.99, 0.0, 23.33], [2.35, 1.63, 24.94], [5.64, 6.33, 24.91], [1.63, 5.64, 25.08], [6.34, 2.33, 25.08], [7.97, 3.98, 26.6], [7.98, 0.03, 27.4], [3.97, 3.99, 27.26], [4.04, 7.91, 27.6], [2.45, 1.57, 29.23], [5.66, 6.3, 29.22], [5.63, 7.22, 48.63], [6.43, 0.84, 47.69], [0.05, 0.04, 46.76], [5.63, 7.21, 46.02], [7.22, 6.41, 45.05], [0.06, 0.02, 44.05], [5.65, 7.19, 43.45], [6.44, 0.82, 42.44], [0.06, 0.02, 41.4], [5.64, 7.2, 40.9], [7.23, 6.4, 39.86], [0.06, 0.02, 38.82], [5.64, 7.2, 38.32], [6.44, 0.82, 37.28], [0.07, 0.04, 36.26], [5.65, 7.21, 35.67], [7.24, 6.38, 34.68], [0.1, 7.97, 33.69], [5.68, 7.14, 32.97], [6.49, 0.77, 32.07], [0.06, 0.0, 31.03], [7.22, 2.43, 48.63], [0.05, 4.03, 47.69], [1.65, 3.23, 46.76], [7.22, 2.43, 46.02], [0.84, 1.63, 45.05], [1.66, 3.21, 44.05], [7.24, 2.41, 43.45], [0.06, 4.01, 42.44], [1.65, 3.21, 41.4], [7.23, 2.42, 40.9], [0.86, 1.62, 39.86], [1.65, 3.21, 38.82], [7.23, 2.41, 38.32], [0.06, 4.01, 37.28], [1.65, 3.21, 36.27], [7.23, 2.42, 35.7], [0.84, 1.63, 34.69], [1.68, 3.21, 33.73], [7.29, 2.35, 33.04], [0.09, 3.99, 32.16], [1.66, 3.3, 31.15], [2.44, 0.84, 48.63], [3.24, 2.43, 47.69], [4.83, 1.64, 46.76], [2.44, 0.84, 46.02], [4.03, 0.03, 45.05], [4.84, 1.62, 44.05], [2.46, 0.82, 43.45], [3.25, 2.41, 42.44], [4.84, 1.62, 41.4], [2.45, 0.82, 40.9], [4.05, 0.02, 39.86], [4.84, 1.62, 38.82], [2.45, 0.82, 38.32], [3.25, 2.41, 37.28], [4.84, 1.62, 36.26], [2.45, 0.82, 35.67], [4.04, 7.98, 34.68], [4.86, 1.58, 33.68], [2.51, 0.81, 32.97], [3.33, 2.36, 31.98], [5.05, 1.69, 31.1], [4.03, 4.03, 48.63], [4.83, 5.62, 47.69], [6.43, 4.82, 46.76], [4.04, 4.03, 46.02], [5.62, 3.22, 45.05], [6.44, 4.81, 44.05], [4.05, 4.01, 43.45], [4.84, 5.6, 42.44], [6.44, 4.81, 41.4], [4.05, 4.01, 40.9], [5.64, 3.21, 39.86], [6.44, 4.81, 38.82], [4.04, 4.01, 38.32], [4.84, 5.6, 37.28], [6.45, 4.83, 36.28], [4.05, 4.01, 35.66], [5.63, 3.19, 34.66], [6.51, 4.75, 33.74], [4.1, 3.97, 32.92], [4.79, 5.62, 31.99], [6.5, 4.7, 31.16], [0.85, 5.62, 48.63], [1.64, 7.21, 47.69], [3.24, 6.42, 46.76], [0.85, 5.62, 46.02], [2.43, 4.81, 45.05], [3.25, 6.4, 44.05], [0.86, 5.6, 43.45], [1.65, 7.2, 42.44], [3.25, 6.4, 41.4], [0.86, 5.6, 40.9], [2.45, 4.81, 39.86], [3.25, 6.4, 38.82], [0.86, 5.6, 38.32], [1.65, 7.2, 37.28], [3.26, 6.41, 36.26], [0.87, 5.61, 35.7], [2.45, 4.82, 34.67], [3.33, 6.36, 33.69], [0.88, 5.62, 33.05], [1.62, 7.22, 32.06], [3.08, 6.28, 31.12]], "largest_force_eV_per_A": 0.02}, "notes_on_the_results": {"warnings": ["BaTe₃'s bare levels, and so the dipole, are those of its partly filled plane, and may be far from a real surface's. So may the line-up, where the crystals hardly bond."]}, "run_times": ["structure search with the learned potential PET-MAD and D3 (145 atoms): 278 s on 16 vCPUs (AMD EPYC).", "r²SCAN+rVV10 potentials and edges of a bulk crystal in our DFT code, 2 runs (6 to 8 atoms): 4 to 6 s each on 16 vCPUs (AMD EPYC).", "HSE06 band edges of a bulk crystal in our DFT code, 2 runs (6 to 8 atoms): 7 to 32 s each on 16 vCPUs (AMD EPYC, Intel Xeon).", "r²SCAN+rVV10 relaxation of a slab in our DFT code, 3 runs (40 to 145 atoms): 45 to 903 s each on 16 vCPUs (Intel Xeon).", "r²SCAN+rVV10 single point of a slab in our DFT code, 3 runs (40 to 145 atoms): 78 to 429 s each on 16 vCPUs (AMD EPYC)."]}